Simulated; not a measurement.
{"title": "Electromigration through the bulk of Pt2Al3: activation energies and diffusion coefficients", "crystal": {"formula": "Pt2Al3", "structure": "space group P-3m1", "space group": "P-3m1 (164)", "r²SCAN conventional cell's edges in Å, and its angles": [4.212, 4.212, 5.192, 90.0, 90.0, 120.0]}, "method": "Plane-wave PAW DFT in our DFT code, in a periodic cell of 135 sites, at the perfect crystal's lattice at 0 K, with no spin–orbit coupling or zero-point energy. The learned potential PET-MAD proposed the starting structures, and gives none of the values. Structures and vibrations are r²SCAN's, without spin, with 0.25 eV of Gaussian smearing and k-points about 0.25 Å⁻¹ apart. Energies are single points on an interpolated mesh that is three times as fine, extrapolated from 0.15 eV of smearing to none, each with a search for lower electronic and magnetic states at 0.40 Å⁻¹. PBEsol and RPBE take those structures, scaled to their own volumes of the crystal. The smooth cutoff's middle is 570 eV in r²SCAN and 360 eV in the others. Each energy is corrected to zero pressure, by r²SCAN's stress and bulk modulus. Saddles are from climbing-image elastic bands, and each carrier counts only the lowest routes that were found.", "lab_check": "This method missed its lab check. The main method differed from the measured values of 12 energies of vacancies' formation and migration by 12% on average; 5 elements' activation energies of self-diffusion by 3% on average; 5 elements' diffusion coefficients at high temperatures by a factor of 6.9 on average (all too low); 7 tracers' activation energies in compounds by 27% on average (5 too high); and 4 tracers' diffusion coefficients in compounds by a factor of 110 on average (all too low). Those are in Al, Co, Cu, Mo, MoSi2, Ni2Si, Ni3Al, NiAl, TiAl and W, and we found no firm value for Ru, Rh or Ir. Only the compounds' tracers were outside our limits. Compounds were taken as exactly stoichiometric, though a slight excess of one element can move their energies by more than these misses.", "our_tests": "In r²SCAN, in five or six crystals of high symmetry, cells of over twice the size moved 24 single defects' formation energies by 2% on average (0.13 eV at most), and 10 vacancies' barriers by 2% (0.08 eV). One of those cells' 9 searches for an interstitial missed its lowest form, by 0.2 eV. Denser k-points moved such energies by under 1% on average, and prefactors by up to threefold. A second search, on another potential, repeated 20 of 20 defects' barriers, and VASP's single points differed on 13 by under 1% on average (0.04 eV at most). A search can still miss a lower form or route. ", "about": "A current moves atoms by biasing their diffusion, and this gives that diffusion through the bulk, from the listed carriers alone. Their walks' count of parallel paths can be threefold off. A narrow line's surfaces and boundaries are usually faster. An activation energy is the slope of an Arrhenius plot at 300 °C, and includes the carrier's formation. An element's D is its drift speed under a unit force on its atoms, times kT. It counts only net transport. Cycles that swap like atoms add nothing to it, so a tracer can diffuse many times faster, with a lower activation energy. The faster element's drift first changes the composition, while a void needs whole formula units to leave, whose D is that with the composition kept. The divacancy has one vacancy of each element, and an antisite's vacancy is on the sites that the antisite has joined. Defects are dilute and in equilibrium, which a real film may be far from at 400 °C or less. All methods take their entropies from r²SCAN's classical harmonic vibrations, with any under 1.0 THz raised to that, and with an even thermal expansion to first order. Electrons' and spins' entropies are left out. A compound's formation energies are effective ones: the slope of the Arrhenius plot of a defect's number at 300 °C, at a fixed composition, which is about zero for the defect that holds an excess. An excess of either element is held in solution, though a real crystal may shed it as another phase. The temperatures stand for a working chip, an accelerated test and the hottest step in making its wiring, at zero pressure. The current's force isn't calculated here.", "carriers that rest as other defects, in r²SCAN": {"Pt antisite with a vacancy": "2 × Al vacancy and Pt interstitial"}, "by composition": {"stoichiometric": {"in the basal plane": {"each carrier's activation energy at its limiting saddle, eV": {"Al vacancy": {"r²SCAN": 2.97, "PBEsol": 2.92, "RPBE": 2.55}, "Pt vacancy": {"r²SCAN": 4.28, "PBEsol": 4.05, "RPBE": 3.74}, "Al antisite with a vacancy": {"r²SCAN": 5.74, "PBEsol": 5.3, "RPBE": 4.87}, "Pt antisite with a vacancy": {"r²SCAN": 5.43, "PBEsol": 5.34, "RPBE": 4.8}, "divacancy": {"r²SCAN": 4.57, "PBEsol": 4.42, "RPBE": 3.86}, "Al interstitial": {"r²SCAN": 2.68, "PBEsol": 2.24, "RPBE": 2.29}, "Pt interstitial": {"r²SCAN": 3.79, "PBEsol": 3.4, "RPBE": 3.34}}, "Al": {"set mainly, in r²SCAN at 300 °C, by the": "Al interstitial", "activation energy, eV": {"r²SCAN": 2.68, "PBEsol": 2.24, "RPBE": 2.29, "spread": "0.44 eV, or 18% of their mean size"}, "r²SCAN prefactor, cm²/s": 0.07, "r²SCAN activation volume, in atoms' volumes": -0.45, "log10 of D, in cm²/s": {"100 °C": {"r²SCAN": -37.4, "PBEsol": -31.4, "RPBE": -32.2, "spread": 6.0}, "300 °C": {"r²SCAN": -24.7, "PBEsol": -20.8, "RPBE": -21.4, "spread": 3.9}, "400 °C": {"r²SCAN": -21.2, "PBEsol": -17.9, "RPBE": -18.4, "spread": 3.3}}}, "Pt": {"set mainly, in r²SCAN at 300 °C, by the": "Pt interstitial", "activation energy, eV": {"r²SCAN": 3.79, "PBEsol": 3.4, "RPBE": 3.34, "spread": "0.45 eV, or 13% of their mean size"}, "r²SCAN prefactor, cm²/s": 0.3, "r²SCAN activation volume, in atoms' volumes": -0.22, "log10 of D, in cm²/s": {"100 °C": {"r²SCAN": -51.8, "PBEsol": -46.6, "RPBE": -45.6, "spread": 6.2}, "300 °C": {"r²SCAN": -33.9, "PBEsol": -30.5, "RPBE": -29.9, "spread": 4.0}, "400 °C": {"r²SCAN": -29.0, "PBEsol": -26.1, "RPBE": -25.5, "spread": 3.5}}}, "whole formula units": {"set mainly, in r²SCAN at 300 °C, by the": "Pt interstitial", "activation energy, eV": {"r²SCAN": 3.79, "PBEsol": 3.4, "RPBE": 3.34, "spread": "0.45 eV, or 13% of their mean size"}, "r²SCAN prefactor, cm²/s": 0.7, "r²SCAN activation volume, in atoms' volumes": -0.22, "log10 of D, in cm²/s": {"100 °C": {"r²SCAN": -51.4, "PBEsol": -46.2, "RPBE": -45.2, "spread": 6.2}, "300 °C": {"r²SCAN": -33.5, "PBEsol": -30.1, "RPBE": -29.5, "spread": 4.0}, "400 °C": {"r²SCAN": -28.6, "PBEsol": -25.7, "RPBE": -25.1, "spread": 3.5}}}}, "along c": {"each carrier's activation energy at its limiting saddle, eV": {"Al vacancy": {"r²SCAN": 3.02, "PBEsol": 2.98, "RPBE": 2.59}, "Pt vacancy": {"r²SCAN": 4.7, "PBEsol": 4.52, "RPBE": 4.14}, "Al antisite with a vacancy": {"r²SCAN": 6.66, "PBEsol": 6.31, "RPBE": 5.83}, "Pt antisite with a vacancy": {"r²SCAN": 5.55, "PBEsol": 5.52, "RPBE": 4.9}, "divacancy": {"r²SCAN": 5.27, "PBEsol": 5.04, "RPBE": 4.56}, "Al interstitial": {"r²SCAN": 2.17, "PBEsol": 1.81, "RPBE": 1.91}, "Pt interstitial": {"r²SCAN": 4.78, "PBEsol": 4.34, "RPBE": 4.24}}, "Al": {"set mainly, in r²SCAN at 300 °C, by the": "Al interstitial", "activation energy, eV": {"r²SCAN": 2.17, "PBEsol": 1.81, "RPBE": 1.91, "spread": "0.36 eV, or 18% of their mean size"}, "r²SCAN prefactor, cm²/s": 0.03, "r²SCAN activation volume, in atoms' volumes": -0.46, "log10 of D, in cm²/s": {"100 °C": {"r²SCAN": -30.9, "PBEsol": -26.0, "RPBE": -27.3, "spread": 4.9}, "300 °C": {"r²SCAN": -20.6, "PBEsol": -17.4, "RPBE": -18.4, "spread": 3.2}, "400 °C": {"r²SCAN": -17.8, "PBEsol": -15.1, "RPBE": -15.9, "spread": 2.7}}}, "Pt": {"set mainly, in r²SCAN at 300 °C, by the": "Pt vacancy", "activation energy, eV": {"r²SCAN": 4.72, "PBEsol": 4.31, "RPBE": 4.16, "spread": "0.55 eV, or 13% of their mean size"}, "r²SCAN prefactor, cm²/s": 3.0, "r²SCAN activation volume, in atoms' volumes": 0.92, "log10 of D, in cm²/s": {"100 °C": {"r²SCAN": -63.2, "PBEsol": -57.9, "RPBE": -55.7, "spread": 7.5}, "300 °C": {"r²SCAN": -41.0, "PBEsol": -37.6, "RPBE": -36.1, "spread": 4.9}, "400 °C": {"r²SCAN": -34.8, "PBEsol": -32.0, "RPBE": -30.6, "spread": 4.2}}}, "whole formula units": {"set mainly, in r²SCAN at 300 °C, by the": "Pt vacancy", "activation energy, eV": {"r²SCAN": 4.72, "PBEsol": 4.31, "RPBE": 4.16, "spread": "0.55 eV, or 13% of their mean size"}, "r²SCAN prefactor, cm²/s": 8.0, "r²SCAN activation volume, in atoms' volumes": 0.92, "log10 of D, in cm²/s": {"100 °C": {"r²SCAN": -62.8, "PBEsol": -57.5, "RPBE": -55.3, "spread": 7.5}, "300 °C": {"r²SCAN": -40.6, "PBEsol": -37.2, "RPBE": -35.7, "spread": 4.9}, "400 °C": {"r²SCAN": -34.4, "PBEsol": -31.6, "RPBE": -30.2, "spread": 4.2}}}}}, "0.2 at.% more Al": {"in the basal plane": {"each carrier's activation energy at its limiting saddle, eV": {"Al vacancy": {"r²SCAN": 3.7, "PBEsol": 3.6, "RPBE": 3.2}, "Pt vacancy": {"r²SCAN": 3.17, "PBEsol": 3.04, "RPBE": 2.77}, "Al antisite with a vacancy": {"r²SCAN": 2.79, "PBEsol": 2.61, "RPBE": 2.29}, "Pt antisite with a vacancy": {"r²SCAN": 8.01, "PBEsol": 7.7, "RPBE": 7.05}, "divacancy": {"r²SCAN": 4.2, "PBEsol": 4.08, "RPBE": 3.54}, "Al interstitial": {"r²SCAN": 1.94, "PBEsol": 1.57, "RPBE": 1.65}, "Pt interstitial": {"r²SCAN": 4.9, "PBEsol": 4.41, "RPBE": 4.31}}, "Al": {"set mainly, in r²SCAN at 300 °C, by the": "Al interstitial", "activation energy, eV": {"r²SCAN": 1.94, "PBEsol": 1.57, "RPBE": 1.65, "spread": "0.37 eV, or 22% of their mean size"}, "r²SCAN prefactor, cm²/s": 0.004, "r²SCAN activation volume, in atoms' volumes": -0.54, "log10 of D, in cm²/s": {"100 °C": {"r²SCAN": -28.6, "PBEsol": -23.6, "RPBE": -24.7, "spread": 5.0}, "300 °C": {"r²SCAN": -19.5, "PBEsol": -16.2, "RPBE": -16.9, "spread": 3.3}, "400 °C": {"r²SCAN": -17.0, "PBEsol": -14.2, "RPBE": -14.8, "spread": 2.8}}}, "Pt": {"set mainly, in r²SCAN at 300 °C, by the": "Al antisite with a vacancy", "activation energy, eV": {"r²SCAN": 2.8, "PBEsol": 2.62, "RPBE": 2.3, "spread": "0.50 eV, or 20% of their mean size"}, "r²SCAN prefactor, cm²/s": 8e-05, "r²SCAN activation volume, in atoms' volumes": 0.68, "log10 of D, in cm²/s": {"100 °C": {"r²SCAN": -41.9, "PBEsol": -39.5, "RPBE": -35.3, "spread": 6.6}, "300 °C": {"r²SCAN": -28.7, "PBEsol": -27.1, "RPBE": -24.4, "spread": 4.3}, "400 °C": {"r²SCAN": -25.1, "PBEsol": -23.7, "RPBE": -21.4, "spread": 3.7}}}, "whole formula units": {"set mainly, in r²SCAN at 300 °C, by the": "Al antisite with a vacancy", "activation energy, eV": {"r²SCAN": 2.8, "PBEsol": 2.62, "RPBE": 2.3, "spread": "0.50 eV, or 20% of their mean size"}, "r²SCAN prefactor, cm²/s": 0.0002, "r²SCAN activation volume, in atoms' volumes": 0.68, "log10 of D, in cm²/s": {"100 °C": {"r²SCAN": -41.5, "PBEsol": -39.1, "RPBE": -34.9, "spread": 6.6}, "300 °C": {"r²SCAN": -28.3, "PBEsol": -26.8, "RPBE": -24.0, "spread": 4.3}, "400 °C": {"r²SCAN": -24.7, "PBEsol": -23.3, "RPBE": -21.0, "spread": 3.7}}}}, "along c": {"each carrier's activation energy at its limiting saddle, eV": {"Al vacancy": {"r²SCAN": 3.76, "PBEsol": 3.66, "RPBE": 3.24}, "Pt vacancy": {"r²SCAN": 3.6, "PBEsol": 3.51, "RPBE": 3.17}, "Al antisite with a vacancy": {"r²SCAN": 3.72, "PBEsol": 3.62, "RPBE": 3.25}, "Pt antisite with a vacancy": {"r²SCAN": 8.13, "PBEsol": 7.87, "RPBE": 7.16}, "divacancy": {"r²SCAN": 4.9, "PBEsol": 4.7, "RPBE": 4.24}, "Al interstitial": {"r²SCAN": 1.43, "PBEsol": 1.14, "RPBE": 1.26}, "Pt interstitial": {"r²SCAN": 5.88, "PBEsol": 5.35, "RPBE": 5.2}}, "Al": {"set mainly, in r²SCAN at 300 °C, by the": "Al interstitial", "activation energy, eV": {"r²SCAN": 1.43, "PBEsol": 1.14, "RPBE": 1.26, "spread": "0.29 eV, or 23% of their mean size"}, "r²SCAN prefactor, cm²/s": 0.002, "r²SCAN activation volume, in atoms' volumes": -0.55, "log10 of D, in cm²/s": {"100 °C": {"r²SCAN": -22.1, "PBEsol": -18.2, "RPBE": -19.8, "spread": 3.9}, "300 °C": {"r²SCAN": -15.4, "PBEsol": -12.8, "RPBE": -13.9, "spread": 2.6}, "400 °C": {"r²SCAN": -13.5, "PBEsol": -11.3, "RPBE": -12.2, "spread": 2.2}}}, "Pt": {"set mainly, in r²SCAN at 300 °C, by the": "Pt vacancy", "activation energy, eV": {"r²SCAN": 3.6, "PBEsol": 3.51, "RPBE": 3.17, "spread": "0.42 eV, or 12% of their mean size"}, "r²SCAN prefactor, cm²/s": 0.02, "r²SCAN activation volume, in atoms' volumes": 1.15, "log10 of D, in cm²/s": {"100 °C": {"r²SCAN": -50.2, "PBEsol": -49.1, "RPBE": -44.5, "spread": 5.7}, "300 °C": {"r²SCAN": -33.3, "PBEsol": -32.5, "RPBE": -29.5, "spread": 3.8}, "400 °C": {"r²SCAN": -28.6, "PBEsol": -27.9, "RPBE": -25.4, "spread": 3.2}}}, "whole formula units": {"set mainly, in r²SCAN at 300 °C, by the": "Pt vacancy", "activation energy, eV": {"r²SCAN": 3.6, "PBEsol": 3.51, "RPBE": 3.17, "spread": "0.42 eV, or 12% of their mean size"}, "r²SCAN prefactor, cm²/s": 0.06, "r²SCAN activation volume, in atoms' volumes": 1.15, "log10 of D, in cm²/s": {"100 °C": {"r²SCAN": -49.8, "PBEsol": -48.7, "RPBE": -44.1, "spread": 5.7}, "300 °C": {"r²SCAN": -32.9, "PBEsol": -32.1, "RPBE": -29.1, "spread": 3.8}, "400 °C": {"r²SCAN": -28.2, "PBEsol": -27.5, "RPBE": -25.0, "spread": 3.2}}}}}, "0.2 at.% more Pt": {"in the basal plane": {"each carrier's activation energy at its limiting saddle, eV": {"Al vacancy": {"r²SCAN": 1.98, "PBEsol": 2.12, "RPBE": 1.64}, "Pt vacancy": {"r²SCAN": 5.76, "PBEsol": 5.26, "RPBE": 5.11}, "Al antisite with a vacancy": {"r²SCAN": 9.7, "PBEsol": 8.53, "RPBE": 8.53}, "Pt antisite with a vacancy": {"r²SCAN": 1.97, "PBEsol": 2.51, "RPBE": 1.6}, "divacancy": {"r²SCAN": 5.06, "PBEsol": 4.82, "RPBE": 4.32}, "Al interstitial": {"r²SCAN": 3.67, "PBEsol": 3.05, "RPBE": 3.2}, "Pt interstitial": {"r²SCAN": 2.31, "PBEsol": 2.19, "RPBE": 1.97}}, "Al": {"set mainly, in r²SCAN at 300 °C, by the": "Al vacancy", "activation energy, eV": {"r²SCAN": 1.98, "PBEsol": 2.12, "RPBE": 1.64, "spread": "0.48 eV, or 25% of their mean size"}, "r²SCAN prefactor, cm²/s": 0.0008, "r²SCAN activation volume, in atoms' volumes": 1.42, "log10 of D, in cm²/s": {"100 °C": {"r²SCAN": -29.9, "PBEsol": -31.8, "RPBE": -25.3, "spread": 6.5}, "300 °C": {"r²SCAN": -20.6, "PBEsol": -21.8, "RPBE": -17.6, "spread": 4.2}, "400 °C": {"r²SCAN": -18.0, "PBEsol": -19.0, "RPBE": -15.4, "spread": 3.6}}}, "Pt": {"set mainly, in r²SCAN at 300 °C, by the": "Pt interstitial", "activation energy, eV": {"r²SCAN": 2.26, "PBEsol": 2.19, "RPBE": 1.9, "spread": "0.36 eV, or 17% of their mean size"}, "r²SCAN prefactor, cm²/s": 0.0002, "r²SCAN activation volume, in atoms' volumes": 0.63, "log10 of D, in cm²/s": {"100 °C": {"r²SCAN": -33.6, "PBEsol": -33.0, "RPBE": -28.8, "spread": 4.8}, "300 °C": {"r²SCAN": -23.7, "PBEsol": -22.7, "RPBE": -20.7, "spread": 3.0}, "400 °C": {"r²SCAN": -20.7, "PBEsol": -19.8, "RPBE": -18.2, "spread": 2.5}}}, "whole formula units": {"set mainly, in r²SCAN at 300 °C, by the": "Pt interstitial", "activation energy, eV": {"r²SCAN": 2.26, "PBEsol": 2.18, "RPBE": 1.9, "spread": "0.36 eV, or 17% of their mean size"}, "r²SCAN prefactor, cm²/s": 0.0004, "r²SCAN activation volume, in atoms' volumes": 0.63, "log10 of D, in cm²/s": {"100 °C": {"r²SCAN": -33.2, "PBEsol": -32.6, "RPBE": -28.4, "spread": 4.8}, "300 °C": {"r²SCAN": -23.3, "PBEsol": -22.3, "RPBE": -20.3, "spread": 3.0}, "400 °C": {"r²SCAN": -20.3, "PBEsol": -19.5, "RPBE": -17.8, "spread": 2.5}}}}, "along c": {"each carrier's activation energy at its limiting saddle, eV": {"Al vacancy": {"r²SCAN": 2.03, "PBEsol": 2.18, "RPBE": 1.68}, "Pt vacancy": {"r²SCAN": 6.19, "PBEsol": 5.74, "RPBE": 5.51}, "Al antisite with a vacancy": {"r²SCAN": 10.62, "PBEsol": 9.54, "RPBE": 9.49}, "Pt antisite with a vacancy": {"r²SCAN": 2.09, "PBEsol": 2.69, "RPBE": 1.7}, "divacancy": {"r²SCAN": 5.77, "PBEsol": 5.44, "RPBE": 5.02}, "Al interstitial": {"r²SCAN": 3.16, "PBEsol": 2.62, "RPBE": 2.82}, "Pt interstitial": {"r²SCAN": 3.29, "PBEsol": 3.12, "RPBE": 2.87}}, "Al": {"set mainly, in r²SCAN at 300 °C, by the": "Al vacancy", "activation energy, eV": {"r²SCAN": 2.03, "PBEsol": 2.32, "RPBE": 1.68, "spread": "0.64 eV, or 32% of their mean size"}, "r²SCAN prefactor, cm²/s": 0.0006, "r²SCAN activation volume, in atoms' volumes": 1.25, "log10 of D, in cm²/s": {"100 °C": {"r²SCAN": -30.7, "PBEsol": -32.6, "RPBE": -25.9, "spread": 6.7}, "300 °C": {"r²SCAN": -21.1, "PBEsol": -22.2, "RPBE": -18.0, "spread": 4.2}, "400 °C": {"r²SCAN": -18.4, "PBEsol": -19.1, "RPBE": -15.8, "spread": 3.3}}}, "Pt": {"set mainly, in r²SCAN at 300 °C, by the": "Pt antisite with a vacancy", "activation energy, eV": {"r²SCAN": 2.08, "PBEsol": 3.06, "RPBE": 1.69, "spread": "1.37 eV, or 60% of their mean size"}, "r²SCAN prefactor, cm²/s": 6e-08, "r²SCAN activation volume, in atoms' volumes": 2.44, "log10 of D, in cm²/s": {"100 °C": {"r²SCAN": -35.3, "PBEsol": -43.4, "RPBE": -30.2, "spread": 13.2}, "300 °C": {"r²SCAN": -25.5, "PBEsol": -29.7, "RPBE": -22.2, "spread": 7.5}, "400 °C": {"r²SCAN": -22.8, "PBEsol": -25.7, "RPBE": -20.0, "spread": 5.7}}}, "whole formula units": {"set mainly, in r²SCAN at 300 °C, by the": "Pt antisite with a vacancy", "activation energy, eV": {"r²SCAN": 2.08, "PBEsol": 3.06, "RPBE": 1.69, "spread": "1.37 eV, or 60% of their mean size"}, "r²SCAN prefactor, cm²/s": 1e-07, "r²SCAN activation volume, in atoms' volumes": 2.44, "log10 of D, in cm²/s": {"100 °C": {"r²SCAN": -34.9, "PBEsol": -43.0, "RPBE": -29.8, "spread": 13.2}, "300 °C": {"r²SCAN": -25.1, "PBEsol": -29.3, "RPBE": -21.8, "spread": 7.5}, "400 °C": {"r²SCAN": -22.4, "PBEsol": -25.3, "RPBE": -19.6, "spread": 5.7}}}}}}, "for reference, copper, calculated alike": {"set mainly, in r²SCAN at 300 °C, by the": "Cu vacancy", "activation energy, eV": {"r²SCAN": 1.96, "PBEsol": 2.07, "RPBE": 1.68, "spread": "0.39 eV, or 20% of their mean size"}, "r²SCAN prefactor, cm²/s": 0.05, "r²SCAN activation volume, in atoms' volumes": 0.83, "log10 of D, in cm²/s": {"100 °C": {"r²SCAN": -27.8, "PBEsol": -29.3, "RPBE": -24.1, "spread": 5.2}, "300 °C": {"r²SCAN": -18.6, "PBEsol": -19.5, "RPBE": -16.1, "spread": 3.4}, "400 °C": {"r²SCAN": -16.0, "PBEsol": -16.8, "RPBE": -13.9, "spread": 2.9}}}, "doubts": ["Some of these results are doubtful; see the notes after them."], "notes_on_the_results": {"doubts": ["For the Al antisite with a vacancy: The potential's search left paths untried or unsettled that might be lower.", "For the Pt antisite with a vacancy: The potential's search left paths untried or unsettled that might be lower.", "For the divacancy: The potential's search left paths untried or unsettled that might be lower along c. One of its main hops, in some method, has a prefactor that is about a hundredfold or more from our hops' median. We haven't tested whether the harmonic approximation holds there, so what it carries may be far off."]}}